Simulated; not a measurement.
{"material": "amorphous Si₉₅Ta₅ oxynitride with 25% N", "family": "silicate, aluminate and oxynitride glasses", "design": {"Al": 0, "Mg": 0, "Sr": 0, "La": 0, "Y": 0, "Sc": 0, "Ta": 5, "Ti": 0, "nitrogen": 25}, "nominal_atomic_percent": {"Si": 33.93, "Ta": 1.79, "O": 48.21, "N": 16.07}, "method": "One small cell of this glass, which a learned potential quenched from the melt. r²SCAN in the DFT code relaxed the atoms without spin, in a cell whose volume the potential had set, and HSE06 was run on the result. A gap lies between a cell's highest filled and lowest empty levels at Γ, so tail and defect states count. The formation energy is from the elements' crystals and O₂ and N₂ molecules, with no correction. The quench is many orders of magnitude faster than any real melt's, and the glass has no hydrogen or pores, so a deposited film may be denser or lighter. This composition may crystallise, unmix or lose nitrogen when it is really melted.", "check_against_measurements": "None of these values has been checked against measurements.", "atoms_in_the_cell": {"N": 13, "O": 39, "Si": 28, "Ta": 1}, "shows_crystalline_order": false, "formation_energy_ev_per_atom": -2.381, "r2scan_gap_ev": 3.504, "hse06_gap_ev": 4.486, "relaxation": {"converged": true, "steps": 5, "energy_change_ev": -0.14, "largest_force_left_ev_per_angstrom": 0.045}, "structure_from_the_learned_potential": {"cubic_cell_side_angstrom": 10.338, "positions_angstrom": {"N": [[6.539, 6.191, 4.264], [7.605, 9.92, 7.308], [2.58, 4.79, 6.226], [9.205, 0.385, 2.007], [7.649, 2.752, 1.049], [2.626, 8.879, 8.767], [1.204, 9.829, 0.633], [8.264, 5.503, 2.12], [6.151, 7.27, 1.542], [6.834, 10.085, 1.514], [2.666, 10.239, 6.489], [1.866, 3.349, 3.656], [4.112, 8.898, 0.486]], "O": [[1.238, 4.749, 8.615], [3.11, 1.118, 9.826], [3.004, 5.844, 4.06], [9.352, 4.081, 7.503], [3.084, 7.598, 6.234], [7.07, 3.552, 3.685], [6.463, 8.623, 9.465], [0.207, 8.964, 6.17], [10.127, 6.682, 7.647], [10.283, 0.548, 7.749], [0.807, 2.269, 1.342], [9.354, 5.424, 9.862], [4.92, 9.094, 7.379], [0.724, 1.305, 5.418], [7.173, 4.804, 6.384], [1.294, 7.223, 10.21], [7.708, 2.138, 6.332], [5.333, 2.362, 10.048], [4.468, 1.619, 7.583], [8.382, 0.853, 9.648], [7.189, 3.321, 8.612], [6.645, 7.275, 7.059], [5.269, 4.796, 2.392], [0.569, 5.004, 1.624], [9.669, 7.527, 1.167], [3.469, 6.116, 8.414], [7.754, 0.166, 4.424], [6.146, 4.911, 10.335], [3.297, 1.824, 4.982], [9.552, 3.302, 3.045], [5.538, 0.597, 5.603], [4.665, 3.951, 4.71], [3.827, 6.011, 0.774], [8.047, 8.248, 3.19], [0.841, 6.714, 5.211], [3.414, 3.56, 8.714], [8.673, 7.036, 5.559], [1.548, 0.617, 3.108], [9.536, 8.898, 9.253]], "Si": [[0.209, 8.458, 0.127], [7.228, 6.348, 5.843], [10.1, 7.394, 6.181], [1.812, 1.728, 4.278], [9.601, 5.881, 1.086], [7.844, 3.54, 7.17], [5.875, 8.803, 0.692], [6.439, 8.713, 7.824], [3.058, 4.263, 4.604], [8.95, 10.222, 8.454], [4.087, 2.155, 9.046], [4.037, 0.966, 6.163], [5.379, 5.777, 1.139], [10.065, 5.23, 8.407], [2.81, 9.906, 10.161], [0.903, 0.084, 6.492], [7.303, 6.851, 2.8], [6.621, 3.368, 10.108], [7.16, 0.644, 5.9], [7.961, 9.848, 2.917], [2.384, 6.371, 5.483], [7.973, 0.994, 0.886], [3.319, 8.863, 7.237], [2.692, 4.741, 7.92], [8.106, 3.76, 2.447], [0.581, 0.679, 1.766], [5.862, 4.629, 3.878], [0.688, 3.556, 2.384]], "Ta": [[3.116, 7.251, 9.877]]}}, "structure_relaxed_by_dft": {"cubic_cell_side_angstrom": 10.338, "positions_angstrom": {"N": [[6.55, 6.189, 4.27], [7.596, 9.92, 7.309], [2.584, 4.806, 6.215], [9.222, 0.377, 2.015], [7.644, 2.735, 1.062], [2.549, 8.849, 8.762], [1.212, 9.836, 0.638], [8.261, 5.487, 2.121], [6.192, 7.273, 1.537], [6.849, 10.073, 1.519], [2.67, 10.25, 6.517], [1.862, 3.344, 3.661], [4.115, 8.885, 0.422]], "O": [[1.234, 4.73, 8.633], [3.115, 1.105, 9.777], [2.966, 5.849, 4.041], [9.352, 4.106, 7.475], [3.076, 7.611, 6.223], [7.072, 3.544, 3.701], [6.485, 8.621, 9.471], [0.21, 8.971, 6.187], [10.173, 6.678, 7.645], [10.264, 0.569, 7.745], [0.814, 2.272, 1.342], [9.354, 5.439, 9.854], [4.885, 9.114, 7.444], [0.74, 1.303, 5.421], [7.15, 4.812, 6.401], [1.258, 7.198, 10.257], [7.701, 2.151, 6.314], [5.344, 2.342, 10.033], [4.479, 1.678, 7.547], [8.37, 0.825, 9.659], [7.215, 3.292, 8.613], [6.582, 7.285, 7.052], [5.312, 4.796, 2.38], [0.551, 4.994, 1.627], [9.65, 7.54, 1.175], [3.427, 6.137, 8.379], [7.762, 0.178, 4.422], [6.174, 4.897, 10.319], [3.313, 1.817, 4.987], [9.543, 3.277, 3.047], [5.538, 0.567, 5.603], [4.652, 3.971, 4.696], [3.902, 6.054, 0.735], [8.068, 8.242, 3.218], [0.823, 6.705, 5.191], [3.431, 3.588, 8.733], [8.66, 7.055, 5.61], [1.559, 0.615, 3.115], [9.552, 8.899, 9.255]], "Si": [[0.203, 8.475, 0.148], [7.219, 6.361, 5.862], [10.11, 7.402, 6.19], [1.834, 1.72, 4.281], [9.594, 5.888, 1.082], [7.851, 3.549, 7.165], [5.869, 8.8, 0.698], [6.413, 8.715, 7.837], [3.044, 4.276, 4.593], [8.949, 10.216, 8.457], [4.091, 2.165, 9.033], [4.043, 0.956, 6.17], [5.432, 5.78, 1.125], [10.068, 5.235, 8.405], [2.82, 9.893, 10.118], [0.908, 0.093, 6.501], [7.319, 6.852, 2.807], [6.628, 3.352, 10.108], [7.163, 0.642, 5.898], [7.964, 9.837, 2.919], [2.373, 6.385, 5.463], [7.982, 0.981, 0.898], [3.288, 8.853, 7.258], [2.678, 4.736, 7.91], [8.104, 3.745, 2.461], [0.6, 0.685, 1.774], [5.873, 4.628, 3.881], [0.671, 3.553, 2.386]], "Ta": [[3.062, 7.213, 9.867]]}}, "run_times": ["a learned potential's quench at 7 K/ps in LAMMPS, 4 melts to a run, 4 runs (401 to 403 atoms): 3,527 to 4,982 s each on 4 vCPUs (AMD EPYC, Intel Xeon).", "a learned potential's quench of 6 small cells in LAMMPS (81 atoms): 281 s on 4 vCPUs (AMD EPYC).", "r²SCAN relaxation, 6 runs (76 to 84 atoms): 16 to 146 s each on 16 vCPUs (AMD EPYC, Intel Xeon).", "r²SCAN single point, 6 runs (76 to 84 atoms): 5 to 16 s each on 16 vCPUs (AMD EPYC, Intel Xeon).", "HSE06 single point, 6 runs (76 to 84 atoms): 12 to 53 s each on 16 vCPUs (AMD EPYC, Intel Xeon)."]}